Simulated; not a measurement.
{"property": "segregation of a dopant, solute or vacancy to a planar fault", "host": "Ge", "host_structure": "diamond-cubic", "fault": "intrinsic stacking fault on (1 1 1)", "guest": "interstitial Ag, at a charge of +1", "series": ["Interstitials at the intrinsic stacking fault on (1 1 1) in diamond-cubic Ge"], "definition": "A segregation energy is that of the cell with the guest at a site, less that with it at the reference, 11.9 Å from the fault's middle. A negative one means that the fault binds the guest. The cell has a uniform background of opposite charge, and no free carriers. The record is for this charge alone, which needn't be the stable one.", "method": "r²SCAN in VASP 6.6.1, with plane waves and PAW, in a fixed periodic cell of 192 sites, in which the faults lie 26 Å apart and the guest 13.9 Å from its images. The learned potential PET-MAD, which knows no charge, relaxed 16 starts, in the empty spheres and bonds near the fault and far from it. r²SCAN relaxed every atom from 15 starts, among them the potential's lowest forms, shaken and without symmetry. It took the PAW files Ge and Ag, and our own optimiser moved the atoms. Any Bader charges are critic2's, on VASP's grid, and any moments are within the PAW spheres. The plane waves had a cutoff of 350 eV, with Gaussian smearing of 0.01 eV, and energies are taken to zero width. The k-mesh was 2×2×1, shifted off Γ. Each final structure was run with and without spin, unless it had closed shells and a gap of over 0.4 eV, and the lower state kept. HSE06 and PBEsol repeated the main sites as single points on r²SCAN's structures, at 350 and 350 eV. The structures were scaled by 1.004 for PBEsol, which brings the pure host to that functional's own volume. HSE06 began from r²SCAN's spin, at the one k-point (¼, ¼, ¼) and with a coarser grid for the orbitals, and its energies add r²SCAN's change from those to its own mesh and grid. There is no spin–orbit coupling, and no vibration or temperature. Neighbours are listed out to 3.00 Å, or to 1.22 times the nearest one's distance if that is more. The clean fault's and the perfect crystal's values are from smaller cells, with their own meshes and cutoffs. VASP's warning BRMIX is harmless where it comes from starting a charged cell with neutral atoms' densities.", "known_errors": "No segregation energy has been checked against a measurement. Wider or longer cells moved ten guests' energies by 0.003 eV (3%) on average, and at most by 0.019. A search with about three times the starts, and harder shakes, changed one of 32 cases drawn at random by over 0.01 eV: an interstitial H, by 0.08. None of those guests had a lone pair. Any checks and tests that are quoted were made in another program, our DFT code, on like cells. On 33 cases in semiconductors, the two programs' segregation energies differed on average by 0.005 eV (2%) in r²SCAN and 0.004 (2%) in HSE06, and at most by 0.04 of 1.5 eV.", "segregation_energy_on_the_lowest_site_found_in_the_fault's_own_layers_eV": {"r2SCAN": -0.26, "HSE06": -0.249, "PBEsol": -0.194}, "agreement": "The methods agree on the sign. They span 0.066, or 28% of their mean size.", "sites": [{"height_ang": -0.05, "segregation_energy_eV": {"r2SCAN": 0.075}, "r2SCAN": {"neighbours_ang": "3 Ge at 2.536, 3 Ge at 2.546", "bader_charge_e": 0.0, "gap_on_a_mesh_that_misses_the_band_edges_eV": 0.75}}, {"height_ang": -1.64, "segregation_energy_eV": {"r2SCAN": -0.26, "HSE06": -0.249, "PBEsol": -0.194}, "r2SCAN": {"neighbours_ang": "3 Ge at 2.709, 2 Ge at 2.716, 1 Ge at 2.719, 3 Ge at 3.141, 3 Ge at 3.147", "bader_charge_e": 0.2, "gap_on_a_mesh_that_misses_the_band_edges_eV": 0.64}}, {"height_ang": -4.55, "segregation_energy_eV": {"r2SCAN": -0.023}, "r2SCAN": {"neighbours_ang": "1 Ge at 2.592, 2 Ge at 2.602, 1 Ge at 2.608, 2 Ge at 2.884, 1 Ge at 2.891, 1 Ge at 2.905, 2 Ge at 2.915", "bader_charge_e": 0.1, "gap_on_a_mesh_that_misses_the_band_edges_eV": 0.82}}, {"height_ang": -5.34, "segregation_energy_eV": {"r2SCAN": -0.014}, "r2SCAN": {"neighbours_ang": "4 Ge at 2.602, 3 Ge at 2.892, 3 Ge at 2.902", "bader_charge_e": 0.1, "gap_on_a_mesh_that_misses_the_band_edges_eV": 0.81}}, {"height_ang": -11.1, "segregation_energy_eV": {"r2SCAN": 0.001}, "r2SCAN": {"neighbours_ang": "1 Ge at 2.597, 3 Ge at 2.603, 3 Ge at 2.890, 3 Ge at 2.905", "bader_charge_e": 0.1, "gap_on_a_mesh_that_misses_the_band_edges_eV": 0.76}}, {"height_ang": -11.9, "role": "the reference", "stands_at_eV": 0.0, "r2SCAN": {"neighbours_ang": "2 Ge at 2.599, 2 Ge at 2.604, 1 Ge at 2.888, 2 Ge at 2.893, 2 Ge at 2.901, 1 Ge at 2.907", "bader_charge_e": 0.1, "gap_on_a_mesh_that_misses_the_band_edges_eV": 0.78}}], "clean_fault_r2SCAN": {"energy_mJ_per_m2": 77.3, "expansion_along_the_normal_ang": 0.038, "volume_for_each_site_ang3": 22.94}, "perfect_crystal_r2SCAN": {"space_group": "Fd-3m (227)", "unstrained_cell_to_which_the_indices_refer": {"a_ang": 5.68, "b_ang": 5.68, "c_ang": 5.68, "alpha": 90.0, "beta": 90.0, "gamma": 90.0}, "bulk_modulus_at_fixed_shape_and_sites_GPa": 73, "unstrained_gap_on_its_own_denser_mesh_eV": 0.37}, "structures_r2SCAN": {"about": "The atoms are those nearest the guest, in Å from it, with z along the fault's normal.", "cell_ang": [[12.049, -6.957, 0.0], [0.0, 13.913, 0.0], [0.0, 0.0, 26.272]], "at_a_height_of_-1.64_ang": ["Ag 0.000 0.000 0.000", "Ge 2.069 1.193 1.274", "Ge -0.001 -2.392 1.273", "Ge -2.073 1.195 1.274", "Ge 2.068 1.191 -1.292", "Ge -2.072 1.193 -1.289", "Ge 0.000 -2.394 -1.289", "Ge -0.003 2.341 2.092", "Ge 2.027 -1.175 2.092", "Ge -2.031 -1.174 2.092", "Ge -0.003 2.339 -2.102", "Ge 2.027 -1.176 -2.102", "Ge -2.030 -1.174 -2.101"], "at_the_reference": ["Ag 0.000 0.000 0.000", "Ge 0.001 0.006 2.599", "Ge 0.001 -2.447 -0.878", "Ge -2.121 1.231 -0.877", "Ge 2.121 1.230 -0.878", "Ge -0.001 -2.360 1.665", "Ge 2.047 1.188 1.664", "Ge -2.048 1.188 1.665", "Ge -2.044 -1.176 -1.687", "Ge 2.045 -1.177 -1.688", "Ge -0.001 2.368 -1.687"]}, "run_times": ["r²SCAN relaxation of the perfect crystal, in VASP (2 atoms): 169 s on 16 vCPUs (AMD EPYC).", "r²SCAN relaxation of a fault, with single points of it and of the perfect crystal, in VASP (16 atoms): 243 s on 32 vCPUs (AMD EPYC).", "a search of a guest's sites and forms on the learned potential PET-MAD (192 atoms): 142 s on 16 vCPUs (AMD EPYC).", "r²SCAN runs of the wide cell without a guest, in VASP, 2 runs (192 atoms): 560 to 1,916 s each on 32 vCPUs (AMD EPYC, Intel Xeon).", "r²SCAN relaxation and single point of a guest at one site, in VASP, 15 runs (193 atoms): 1,190 to 6,192 s each on 32 vCPUs (AMD EPYC).", "HSE06 single points on r²SCAN's structures, in VASP, 2 runs (193 atoms): 2,750 to 2,958 s each on 32 vCPUs (AMD EPYC, Intel Xeon).", "PBEsol search for the perfect crystal's volume, in VASP (2 atoms): 15 s on 16 vCPUs (AMD EPYC).", "PBEsol single points on r²SCAN's structures, in VASP, 2 runs (193 atoms): 276 to 914 s each on 32 vCPUs (AMD EPYC)."]}